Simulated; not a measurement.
{"formula": "Ba3Ga2As4", "space_group": "C2/c", "property": "Bader charges", "method": {"name": "r²SCAN+rVV10, with Bader's analysis of the density", "program": "our DFT code", "known_error": "In our tests on over 100 crystals, our DFT code's and VASP's mean charges of an element differed by 0.01 e in the median, and by about 0.3 e at most, in perchlorates, where our DFT code's match a calculation with all the electrons."}, "notes": ["Sites are numbered by element in the order of the structure's list, and are given only where an element's atoms differ by 0.05 e or more.", "A Bader charge is not an oxidation state: in a salt it's usually smaller, and in an alloy it also counts how the atoms share the space.", "Our own script averages the atoms' charges, and gives any maximum of the density on a bond between two like atoms of a non-metal or metalloid to those atoms.", "The remaining notes are on the crystal's structure and ground state.", "The gap in r²SCAN+rVV10 is typically 20 to 30% too narrow, by our tests."], "values": {"mean_charges_e": {"Ba": 1.34, "Ga": 0.61, "As": -1.31}, "charges_of_unlike_sites_e": {"As1": -1.34, "As2": -1.28}, "mean_basin_volumes_Å3": {"Ba": 29.0, "Ga": 17.1, "As": 36.7}}, "structure": {"cell": {"a": 13.88, "b": 10.774, "c": 7.183, "beta": 94.09}, "sites": [["Ba", "4e", 0, 0.1028, 0.25], ["Ba", "8f", 0.131, 0.3743, 0.5767], ["Ga", "8f", 0.203, 0.1206, 0.9343], ["As", "8f", 0.1205, 0.3174, 0.0319], ["As", "8f", 0.1628, 0.0771, 0.596]], "relaxed_in": "r²SCAN+rVV10", "starting_structure": "a guess, made by putting other elements into another crystal's structure, and relaxing or resizing it with learned potentials"}, "ground_state": {"method": "r²SCAN+rVV10", "program": "our DFT code", "energy_above_hull_meV_per_atom": 12, "magnetic_order": "none"}, "run_times": {"this_property": ["Our DFT code, r²SCAN+rVV10 single point with Bader charges (18 atoms, 80 k-points): 21 s on 16 vCPUs (AMD EPYC)."]}}